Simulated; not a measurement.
{"formula": "Ta3W5", "space_group": "P4/mmm", "property": "orbital make-up of the electronic states", "method": {"name": "r²SCAN, with Löwdin's projections of the states", "program": "our DFT code", "known_error": "In our tests on 61 crystals, our DFT code and VASP agreed within 0.05 eV on a centre and 1 point on a share nine times in ten, but another choice of orbitals often changes a share by 10 to 60% of itself, and typically moves a centre by 0.1 eV, or by 0.3 for an early metal's d and 0.7 for a metal's p."}, "notes": ["Our DFT code projects the states on free atoms' orbitals, made orthogonal by Löwdin's method, and our own script averages over energy, so counts and shares are approximate.", "A shell's centre is the mean energy of the middle 80% of its filled states, over all its element's atoms, and its marks are the means around their 10% and 90% points. Its count includes its share of the bonds, so a formally empty shell has one too.", "Energies are from the Fermi level, and states are counted down to −17 eV. A shell may have gaps between its marks, so its centre is a mean and needn't be a level. Weight in a distant band can pull a mark far out, and the centre too.", "Densities of states are of both spins, and are converged to about 5%, except beside narrow peaks and in dips. Those at the Fermi level are averaged over about 0.1 eV, so beside a steep edge they take in its tail.", "The rest of the states lies in shells that aren't named, such as most elements' outer s, or in no orbital, as between the atoms. Most metals' empty p shells aren't projected on, so their neighbours' counts and shares take in part of that weight.", "These states are calculated without spin–orbit coupling, which would split Ta 5d and W 5d."], "values": {"filled_shells": {"Ta 5d": {"electrons_per_atom": 4.0, "centre_eV": -2.29, "lower_mark_eV": -4.6, "upper_mark_eV": -0.7}, "W 5d": {"electrons_per_atom": 5.0, "centre_eV": -2.35, "lower_mark_eV": -4.5, "upper_mark_eV": -0.7}}, "states_at_the_fermi_level_per_eV_per_atom": 0.42, "mean_states_per_eV_per_atom_in_ranges_from_the_fermi_level": {"−1.5 to 0 eV": 1.13, "−0.3 to 0 eV": 0.53, "0 to 0.3 eV": 0.41, "0 to 1.5 eV": 0.37}, "shares_at_the_fermi_level_percent": {"W 5d": 49, "Ta 5d": 29, "the rest": 21}, "states_at_the_fermi_level_per_eV_per_atom_of_its_element": {"Ta 5d": 0.33, "W 5d": 0.33}}, "structure": {"cell": {"a": 3.205, "c": 12.91}, "sites": [["Ta", "1a", 0, 0, 0], ["Ta", "2h", 0.5, 0.5, 0.3752], ["W", "1b", 0, 0, 0.5], ["W", "2g", 0, 0, 0.2457], ["W", "2h", 0.5, 0.5, 0.1279]], "relaxed_in": "r²SCAN", "starting_structure": "a guess, made by putting other elements into another crystal's structure, and relaxing or resizing it with learned potentials"}, "ground_state": {"method": "r²SCAN", "program": "our DFT code", "energy_above_hull_meV_per_atom": 0, "magnetic_order": "none"}, "notes_on_the_results": {"notes": ["Within 1.5 eV of the Fermi level the density of states, per eV and atom and averaged over about 0.1 eV, is highest (1.62) at −1.00 eV. It stays above half of that from −2.73 to −0.38 eV, which reaches beyond those 1.5 eV. Within 1.5 eV of the Fermi level it is lowest (0.24) at +0.70 eV."]}, "run_times": {"this_property": ["Our DFT code, r²SCAN single point with density of states (8 atoms, 363 k-points, 2,000-point k-mesh for the density of states): 33 s on 4 vCPUs (AMD EPYC)."]}}